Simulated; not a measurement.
{"formula": "BaBAsS4", "space_group": "Pnma", "property": "dielectric response", "method": {"name": "r²SCAN perturbation theory for the field, and r²SCAN+rVV10 finite displacements for the vibrations, at 0 K", "program": "dft", "known_error": "In our tests against measurements, in r²SCAN, electronic permittivities of main-group and closed-shell compounds were typically 4% too high (65 crystals), and static ones under 20 were 4% off (85, mostly measured at room temperature)."}, "notes": ["The indices and the reflectance, at normal incidence, hold well below the gap and above the vibrations, and the polarisability is by Clausius and Mossotti's relation. A single permittivity is a mean over directions, and the single index and the reflectance follow from the mean electronic permittivity. The principal indices are listed lowest first, and the birefringence is their spread.", "Tensors have x along a and y in the plane of a and b, and a Born tensor is that of the atom at its site's listed position, with a row for each direction of the field. An element's sites are numbered in the structure's order.", "The listed frequencies are harmonic, at Γ and transverse, with each degenerate set given once. Stability away from Γ wasn't calculated.", "The remaining notes are on the crystal's structure and ground state.", "The gap in r²SCAN+rVV10 is typically 20 to 30% too narrow, by our tests."], "structure": {"cell": {"a": 9.589, "b": 6.13, "c": 11.722}, "sites": [["Ba", "4c", 0.0233, 0.25, 0.1697], ["B", "4c", 0.3095, 0.25, 0.955], ["As", "4c", 0.1967, 0.25, 0.524], ["S", "4c", 0.3416, 0.25, 0.1034], ["S", "4c", 0.4139, 0.25, 0.5872], ["S", "8d", 0.214, 0.5002, 0.3731]], "relaxed_in": "r²SCAN+rVV10", "starting_structure": "a guess, made by putting other elements into another crystal's structure, and relaxing or resizing it with learned potentials"}, "values": {"static_permittivity": 10.8, "electronic_permittivity": 5.04, "ionic_permittivity": 5.72, "refractive_index": 2.25, "principal_refractive_indices": [2.032, 2.142, 2.531], "birefringence": 0.499, "reflectance_below_the_gap": 0.147, "electronic_polarisability_Å3_per_formula_unit": 23.6, "static_permittivity_tensor": [[6.41, 0, 0], [0, 17.8, 0], [0, 0, 8.07]], "electronic_permittivity_tensor": [[4.13, 0, 0], [0, 6.41, 0], [0, 0, 4.59]], "born_charges_e": [{"site": "Ba", "mean": 2.72, "tensor": [[2.77, 0, 0.11], [0, 2.32, 0], [0.22, 0, 3.09]]}, {"site": "B", "mean": 1.6, "tensor": [[0.1, 0, 0.64], [0, 3.16, 0], [0.38, 0, 1.54]]}, {"site": "As", "mean": 2.27, "tensor": [[1.82, 0, 0.65], [0, 3.53, 0], [0.73, 0, 1.45]]}, {"site": "S1", "mean": -1.95, "tensor": [[-1.29, 0, -0.44], [0, -2.27, 0], [-0.19, 0, -2.28]]}, {"site": "S2", "mean": -1.7, "tensor": [[-2.06, 0, -0.08], [0, -1.61, 0], [-0.57, 0, -1.43]]}, {"site": "S3", "mean": -1.47, "tensor": [[-0.67, 0.22, -0.04], [0.01, -2.56, 0.1], [0.11, -0.29, -1.18]]}], "infrared_active_frequencies_cm-1": [53, 61, 68, 83, 85, 91, 106, 109, 133, 137, 141, 163, 166, 180, 188, 197, 215, 217, 262, 294, 358, 366, 387, 389, 420, 421, 482, 485, 824, 941, 953], "permittivity_that_each_adds": [0.0, 0.0, 0.06, 0.01, 0.54, 2.9, 0.32, 0.03, 0.01, 0.19, 0.24, 0.04, 0.22, 0.12, 0.03, 0.19, 0.1, 0.05, 0.08, 0.23, 0.04, 0.06, 0.06, 0.0, 0.0, 0.0, 0.0, 0.0, 0.16, 0.04, 0.01], "other_optical_frequencies_cm-1": [34, 45, 46, 54, 56, 56, 58, 62, 67, 69, 86, 86, 89, 92, 98, 104, 104, 131, 132, 140, 142, 142, 164, 165, 173, 188, 196, 206, 207, 212, 213, 261, 262, 262, 295, 296, 296, 356, 365, 394, 395, 422, 423, 483, 486, 818, 819, 824, 931, 933], "highest_polar_longitudinal_frequency_cm-1": 955}, "ground_state": {"method": "r²SCAN+rVV10", "program": "dft", "energy_above_hull_meV_per_atom": 0, "magnetic_order": "none"}, "notes_on_the_results": {"notes": ["Of the 5.72 that the ions add to the mean permittivity, 2.90 comes from the vibration at 91 cm⁻¹ (kinetic energy 79% S and 19% As) and 0.54 from that at 85 cm⁻¹ (43% S, 39% Ba and 16% As). The polar vibrations' mean frequency, weighted by what each adds and taken over inverse squares, is 106 cm⁻¹.", "The lowest optical vibration's kinetic energy is 59% Ba, 25% S and 15% As, and the highest one's 82% B and 17% S.", "The structure's symmetry forbids piezoelectricity."]}, "run_times": {"this_property": ["r²SCAN+rVV10 finite-difference Γ-point phonons with their ground state (28 atoms, 24 k-points): 3.2 min on 16 vCPUs (AMD EPYC).", "r²SCAN DFPT permittivity and Born charges with their ground state (28 atoms, 24 k-points, further k-points of its own for the field's response): 90 s on 16 vCPUs (AMD EPYC).", "Together these used 75 vCPU-minutes."]}}